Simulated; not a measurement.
{"material": "amorphous Ge₂₄S₆₁.₆Te₁₄.₄", "family": "chalcogenide glasses", "design": {"Ge": 24, "As": 0, "Sb": 0, "Si": 0, "Ga": 0, "chalcogens": {"S": 81, "Te": 19}}, "nominal_atomic_percent": {"Ge": 24, "S": 61.56, "Te": 14.44}, "method": "One small cell of this glass, which a learned potential quenched from the melt. r²SCAN-D3 in the DFT code relaxed the atoms without spin, in a cell whose volume the potential had set, and HSE06 was run on the result. A gap lies between a cell's highest filled and lowest empty levels at Γ. The gap without tail states leaves about four orbitals per hundred atoms out of each band. The formation energy is from the elements' crystals, with no correction. The quench is many orders of magnitude faster than any real melt's, and the glass has no hydrogen or pores, so a deposited film may be denser or lighter. This composition may crystallise or unmix when it is really melted. In tests r²SCAN-D3 lowered the potential's resting cells by 20 to 75 meV/atom, so the potential's structures are approximate.", "check_against_measurements": "None of these values has been checked against measurements.", "atoms_in_the_cell": {"Ge": 19, "S": 49, "Te": 11}, "shows_crystalline_order": false, "formation_energy_ev_per_atom": -0.182, "r2scan_gap_ev": 1.462, "r2scan_gap_without_tail_states_ev": 1.943, "hse06_gap_ev": 2.058, "hse06_gap_without_tail_states_ev": 2.557, "relaxation": {"converged": true, "steps": 18, "energy_change_ev": -2.196, "largest_force_left_ev_per_angstrom": 0.053}, "structure_from_the_learned_potential": {"cubic_cell_side_angstrom": 13.46, "positions_angstrom": {"Ge": [[10.16, 1.33, 10.404], [12.956, 6.85, 12.394], [0.281, 0.799, 4.045], [8.534, 6.449, 5.442], [3.8, 5.217, 9.136], [4.702, 3.391, 1.097], [8.721, 10.022, 5.556], [6.062, 5.095, 7.39], [11.131, 11.714, 11.271], [2.658, 5.515, 2.811], [0.946, 11.423, 2.538], [2.303, 5.234, 11.643], [2.908, 8.887, 3.197], [11.368, 11.762, 4.25], [10.609, 8.276, 11.791], [8.4, 2.918, 8.671], [1.419, 3.942, 4.901], [10.451, 1.693, 3.886], [11.553, 4.689, 5.32]], "S": [[4.598, 3.492, 7.976], [8.359, 11.584, 7.116], [6.81, 5.009, 5.308], [9.544, 10.118, 11.159], [4.73, 6.837, 7.929], [11.144, 1.437, 12.412], [4.686, 8.292, 4.38], [8.932, 6.834, 12.047], [4.988, 13.258, 0.436], [3.374, 5.04, 4.878], [11.854, 8.346, 0.181], [12.15, 7.455, 10.397], [1.47, 1.872, 5.629], [1.098, 3.927, 2.687], [10.656, 12.994, 13.072], [3.777, 11.601, 11.121], [1.607, 5.184, 9.494], [7.932, 1.539, 10.388], [4.497, 5.226, 11.256], [10.869, 12.922, 9.411], [1.759, 0.034, 2.555], [6.428, 11.796, 0.143], [6.758, 3.509, 0.212], [10.932, 9.846, 5.345], [8.731, 2.945, 3.16], [0.094, 5.213, 6.154], [3.304, 2.287, 13.156], [13.24, 10.957, 11.395], [8.052, 1.925, 6.687], [4.623, 2.463, 3.125], [7.69, 8.264, 6.473], [10.614, 3.05, 9.092], [1.792, 10.432, 4.355], [1.375, 7.334, 2.768], [3.551, 9.821, 1.253], [1.682, 7.132, 12.632], [12.32, 4.746, 12.805], [1.688, 10.493, 0.638], [12.255, 1.696, 2.606], [10.227, 5.803, 6.729], [9.562, 13.098, 4.053], [5.437, 13.284, 8.225], [4.244, 5.58, 1.269], [11.445, 5.373, 3.199], [12.199, 11.221, 2.25], [12.907, 12.775, 5.486], [1.658, 3.505, 12.927], [7.674, 5.013, 8.938], [11.166, 2.538, 5.812]], "Te": [[6.072, 11.025, 7.643], [9.895, 4.75, 12.831], [3.022, 10.135, 9.376], [7.655, 10.654, 3.262], [5.863, 1.018, 6.192], [6.429, 8.248, 2.666], [8.122, 1.76, 1.167], [5.512, 0.254, 2.794], [6.122, 11.097, 11.284], [0.468, 11.117, 9.083], [9.442, 6.758, 3.023]]}}, "structure_relaxed_by_dft": {"cubic_cell_side_angstrom": 13.46, "positions_angstrom": {"Ge": [[10.45, 1.517, 10.461], [12.931, 6.942, 12.26], [0.321, 0.635, 3.957], [8.533, 6.332, 5.42], [3.761, 5.321, 9.226], [4.897, 3.367, 1.126], [8.634, 10.006, 5.556], [6.007, 5.037, 7.462], [11.035, 11.794, 11.17], [2.56, 5.395, 2.887], [1.042, 11.248, 2.444], [2.329, 5.256, 11.739], [2.944, 8.705, 3.164], [11.475, 11.563, 4.256], [10.555, 8.366, 11.652], [8.552, 3.084, 8.915], [1.342, 3.781, 4.89], [10.479, 1.54, 3.881], [11.496, 4.565, 5.308]], "S": [[4.482, 3.529, 8.095], [8.158, 11.412, 7.214], [6.788, 4.896, 5.401], [9.451, 10.217, 11.141], [4.785, 6.859, 7.96], [11.613, 1.301, 12.354], [4.689, 7.965, 4.34], [8.998, 6.748, 11.641], [4.614, 12.545, 1.106], [3.271, 4.88, 4.94], [11.735, 8.306, 0.094], [12.201, 7.717, 10.284], [1.514, 1.684, 5.53], [0.991, 3.837, 2.677], [10.517, 13.107, 12.931], [3.482, 12.526, 10.893], [1.582, 5.222, 9.603], [8.266, 1.87, 10.812], [4.485, 5.511, 11.333], [10.747, 13.042, 9.348], [1.681, 13.371, 2.351], [6.117, 11.882, 13.333], [6.969, 3.833, 0.357], [10.863, 9.786, 5.458], [8.603, 2.565, 3.307], [0.03, 5.048, 6.152], [3.692, 2.384, 12.907], [13.131, 11.17, 11.378], [8.387, 1.715, 7.149], [4.721, 2.368, 3.089], [7.774, 8.152, 6.464], [10.793, 3.258, 9.135], [2.015, 10.399, 4.255], [1.326, 7.225, 2.955], [3.584, 9.414, 1.152], [1.606, 7.101, 12.745], [12.229, 4.806, 12.364], [1.713, 10.124, 0.622], [12.237, 1.455, 2.535], [10.233, 5.728, 6.712], [9.691, 12.901, 4.099], [5.147, 13.383, 7.794], [4.17, 5.491, 1.361], [11.349, 5.17, 3.185], [12.286, 10.948, 2.277], [13.035, 12.587, 5.434], [1.908, 3.364, 12.929], [7.602, 5.08, 9.027], [11.276, 2.374, 5.762]], "Te": [[5.773, 11.043, 7.452], [9.985, 5.165, 13.159], [2.897, 10.516, 9.525], [7.529, 10.596, 3.232], [6.216, 1.332, 6.199], [6.402, 8.171, 2.67], [8.246, 1.929, 0.959], [5.614, 0.056, 3.054], [5.768, 12.994, 11.181], [0.503, 11.622, 9.1], [9.234, 6.452, 2.957]]}}, "run_times": ["a learned potential's quench at 0.5 K/ps in LAMMPS, 4 melts to a run, 4 runs (400 to 401 atoms): 6,324 to 6,629 s each on 4 vCPUs (AMD EPYC).", "a learned potential's quench of 6 small cells in LAMMPS (80 atoms): 257 s on 4 vCPUs (AMD EPYC).", "r²SCAN-D3 relaxation, 6 runs (78 to 80 atoms): 130 to 314 s each on 16 vCPUs (AMD EPYC, Intel Xeon).", "r²SCAN-D3 single point, 6 runs (78 to 80 atoms): 7 to 36 s each on 16 vCPUs (AMD EPYC, Intel Xeon).", "HSE06 single point, 6 runs (78 to 80 atoms): 21 to 136 s each on 16 vCPUs (AMD EPYC, Intel Xeon)."]}